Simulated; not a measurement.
{"formula": "Sc2Rh2Zn", "space_group": "C2/c", "property": "Bader charges", "method": {"name": "r²SCAN, with Bader's analysis of the density", "program": "our DFT code", "known_error": "In our tests on over 100 crystals, our DFT code's and VASP's mean charges of an element differed by 0.01 e in the median, and by about 0.3 e at most, in perchlorates, where our DFT code's match a calculation with all the electrons."}, "notes": ["A Bader charge is not an oxidation state: in a salt it's usually smaller, and in an alloy it also counts how the atoms share the space.", "Our own script averages the atoms' charges, and gives any maximum of the density on a bond between two like atoms of a non-metal or metalloid to those atoms.", "Electrons between the atoms, as in an electride, count as an atom's unless the density has a maximum there."], "values": {"mean_charges_e": {"Sc": 1.57, "Rh": -1.49, "Zn": -0.16}, "mean_basin_volumes_Å3": {"Sc": 11.3, "Rh": 23.8, "Zn": 16.5}}, "structure": {"cell": {"a": 9.84, "b": 5.023, "c": 7.427, "beta": 109.29}, "sites": [["Sc", "8f", 0.148, 0.1549, 0.1514], ["Rh", "8f", 0.1301, 0.3487, 0.5097], ["Zn", "4e", 0, 0.6808, 0.25]], "relaxed_in": "r²SCAN", "starting_structure": "a guess, made by putting other elements into a known structure and scaling its cell"}, "ground_state": {"method": "r²SCAN", "program": "our DFT code", "energy_above_hull_meV_per_atom": 137, "magnetic_order": "none"}, "run_times": {"this_property": ["Our DFT code, r²SCAN single point with Bader charges (10 atoms, 540 k-points): 22 s on 16 vCPUs (AMD EPYC)."]}}